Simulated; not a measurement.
{"formula": "Fr4PtS", "space_group": "P4/mmm", "property": "relaxed structure and formation energy", "method": {"name": "r²SCAN", "program": "our DFT code", "known_error": "On alloys and other crystals with few anions or none in our tests, it missed measured formation enthalpies by 0.05 eV per atom and volumes by 1.5% on average."}, "notes": ["A learned potential took the relaxation's first steps, and DFT finished it. No distortion of lower symmetry was looked for, except any that an order of spins or orbitals brings, so the crystal may be unstable against one.", "The values with spin–orbit coupling rest on a further run, with no atom moved. All the others leave it out. In our tests on six compounds, our DFT code and VASP differed by 0.01 eV per atom on average in the coupling's effect on the formation energy.", "The hull is built from a list of measured and predicted phases of these elements, in the same method. Most of those were relaxed by a learned potential and then loosely by DFT, which in a few left the potential's cell as it was.", "The formation energy is relative to bcc Fr (a calculated form, as the solid has never been made), fcc Pt and orthorhombic S₈.", "Our list of phases has no other structure of this formula, so none was compared.", "Nearly all the compounds of Fr from which the hull is built are copies of like elements' compounds, so a missing competing phase is likelier than usual.", "Francium has no stable isotope, so this crystal is radioactive.", "In an intermetallic compound, boride, carbide or silicide of a transition metal, the gap in r²SCAN can be too wide as well as too narrow.", "With spin–orbit coupling a gap in r²SCAN is usually too narrow, so it needn't be nearer the real one than the gap without."], "values": {"formation_energy_eV_per_atom": -0.582, "energy_above_hull_meV_per_atom": 48, "band_gap_eV": 1.17, "gap_is_direct": true, "least_direct_gap_eV": 1.17, "density_g_per_cm3": 6.49, "volume_Å3_per_atom": 47.7, "magnetic_order": "none", "formation_energy_with_spin_orbit_eV_per_atom": -0.564, "band_gap_with_spin_orbit_eV": 0.83, "least_direct_gap_with_spin_orbit_eV": 0.85, "dimensions_of_bonding": 3, "is_polar": false, "nearest_neighbours_Å": {"Fr–Pt": 3.59, "Fr–S": 3.6}, "neighbours": {"Fr": "2 Pt at 3.59 Å, 2 S at 3.60 Å and 6 Fr (1 at 4.13, 1 at 4.15 and 4 at 4.16 Å)", "Pt": "8 Fr at 3.59 Å [cube]", "S": "8 Fr at 3.60 Å [SFr₈ cube]"}, "lowest_mixture_of_other_formulas": [{"formula": "Fr2S", "space_group": "Fm-3m", "share_of_atoms": 0.5, "formation_energy_eV_per_atom": -1.128, "structure_is_by_analogy": true}, {"formula": "Fr2Pt3", "space_group": "C2/m", "share_of_atoms": 0.278, "formation_energy_eV_per_atom": -0.237, "structure_is_by_analogy": true}, {"formula": "Fr", "share_of_atoms": 0.222}], "energy_above_that_mixture_meV_per_atom": 48}, "structure": {"cell": {"a": 5.878, "c": 8.283}, "sites": [["Fr", "4i", 0, 0.5, 0.2493], ["Pt", "1a", 0, 0, 0], ["S", "1d", 0.5, 0.5, 0.5]], "relaxed_in": "r²SCAN", "before_relaxation": {"source": "a guess, made by putting other elements into another crystal's structure, with its cell estimated from like compounds, by learned potentials and a fit to DFT's volumes", "space_group": "P4/mmm", "cell": {"a": 5.832, "c": 8.245}, "sites": [["Fr", "4i", 0, 0.5, 0.25], ["Pt", "1a", 0, 0, 0], ["S", "1d", 0.5, 0.5, 0.5]]}}, "notes_on_the_results": {"notes": ["The relaxed crystal is itself among the listed phases, one built by analogy with a form of Cs₄PtS.", "No moments survive from a start with parallel spins.", "The band gap is direct, at Z. The valence bands are as high at X, to within 0.01 eV."]}, "run_times": {"relaxation_and_ground_state": ["The learned potential PET-MAD, first guess at the structure, which DFT may not use (6 atoms): 9 s on 4 vCPUs (Intel Xeon).", "Our DFT code, r²SCAN single point, 2 runs (6 atoms, 36 k-points): 10 s and 26 s (spin-polarised) on 4 vCPUs (Intel Xeon).", "Our DFT code, r²SCAN relaxation, 2 runs (6 atoms): 33 s (150 k-points, 2 steps) and 42 s (36 k-points, 6 steps) on 4 vCPUs (Intel Xeon).", "Our DFT code, r²SCAN single point with band energies, 2 runs (6 atoms, 36 k-points): 16 s (bands at 35 k-points) and 24 s (bands at 65 k-points) on 4 vCPUs (Intel Xeon).", "Our DFT code, r²SCAN+SOC single point with band energies (6 atoms, 36 k-points, bands at 9 k-points): 97 s on 4 vCPUs (Intel Xeon).", "Our DFT code, r²SCAN+SOC single point with band energies (6 atoms, 36 k-points, with a search for the band edges over many further k-points): 2.1 min on 16 vCPUs (Intel Xeon).", "Together these used 50 vCPU-minutes."]}}